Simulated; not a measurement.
{"material": "Fm-3m TiC(100) on Pmc2₁ AlGaN₂(010) [wurtzite (10-10)]", "family": "metals on semiconductors and insulators", "design": {"substrate": "AlGaN2", "film": "TiC", "fit": 1}, "method": "One abrupt interface between two stoichiometric slabs in vacuum, at 0 K, with the film strained to the substrate. Indices are on the axes of each space group's standard setting. Each crystal was relaxed beforehand in r²SCAN+rVV10 in VASP. The learned potential PET-MAD ranked its faces and endings, and with D3 chose the arrangement, and but for magnetic metals and some other magnets set the film's thinning and inner displacements and each slab's far face, which DFT holds as they are. r²SCAN+rVV10 in our DFT code (PAW, 480 eV, dipole correction) relaxed up to 6 Å on each side of the interface, and the same atoms of each slab alone, for up to three pairs of endings. The values are those of the pair with the highest work of separation less the cost of its two cuts, which is the potential's less what the bare slabs gain in DFT. Band edges are those of the unstrained bulk crystals in HSE06, plus any spin–orbit shift from r²SCAN in VASP, lined up by the atoms' potentials in each slab's middle, and followed to the interface along any field there.", "check_against_measurements": {"summary": "The barriers were compared with published measurements on 249 pairs, whatever face was measured and with a pair's two barriers related by its measured gap, and were 0.45 eV off for electrons and 0.53 for holes (root mean square), with the largest misses on wide gaps. Their differences between two substrates under one metal beat predicting none, though for electrons only narrowly without the gaps of over 5 eV, but those between two metals on one substrate didn't: they were 0.44 eV off against 0.38, though 70% of those measured at 0.2 eV or more had the right sign. The works were compared with those of 62 pairs, mostly from liquid drops on ceramics or glass and then raised by 28% (the median by which the solid metals' calculated surface energies exceed their liquids' measured surface tensions), and were 0.76 J/m² too high on average, most of all on nitrides, SiC and diamond, and their differences were worse than predicting none (1.04 against 0.54 J/m²). The dipole is unchecked. Where two metals' barriers were calculated to differ by 0.65 eV or more, the measured difference was typically a third of that, so a ranking of metals is the calculation's, and may not hold in real contacts. The 25 electron barriers that were calculated at 0.6 eV or less, with 1.5 eV or more for holes, were 0.5 eV too low on average. About a fifth of the library was added after this comparison: most of its magnets, ordered alloys and semimetals, every crystal of over 24 atoms, and those with Pr, Nd or a noble gas. Eleven electron barriers with those metals, seven of them Cr's, were then 0.77 eV off, or 0.43 without Cr on BN, which was 2.2 eV too low. Three more were stopped unfinished.", "properties": {"electron barrier": {"bar": "missed, with an error in a change of substrate of 0.63 eV, against a bar of 0.40 and 1.31 for predicting no change", "least_change_taken_as_resolved": "0.65 eV"}, "hole barrier": {"bar": "missed, with an error in a change of substrate of 0.80 eV, against a bar of 0.40 and 1.71 for predicting no change", "least_change_taken_as_resolved": "0.8 eV"}}, "failed": {"a barrier's change between two metals on one substrate": "an error of 0.44 eV, against a bar of 0.40 and 0.38 for predicting no change", "work of separation": "an error in a change of 1.04 J/m², against a bar of 0.45 and 0.54 for predicting no change"}}, "warnings": ["Under this face, AlGaN₂'s ordered cell has planes with unlike shares of Ga and Al, where a random alloy's are alike. So its bare levels and the values belong to this ordering and ending, and needn't be the alloy's.", "AlGaN₂ is a small ordered cell, which stands for a crystal whose mixed atoms are usually disordered. Its gap and band edges may differ from a random one's by a few tenths of an eV.", "Nothing tests how far the two crystals would react in time, or whether this interface could be grown. Other faces, endings or oxygen contents can give very different values."], "caution": "Some of these results are doubtful; see the notes after them.", "substrate": {"formula": "AlGaN2", "space_group": "Pmc2_1", "lattice_lengths_A": [3.141, 5.435, 5.088], "face": "(010)", "cells_in_the_ending": 1, "outer_planes_before_relaxing": "GaN, AlN at 0.9 Å, AlN at 2.7 Å", "on_the_relaxed_bare_face": "each element's outermost atom lies at a depth of 0.0 Å for N, 0.2 Å for Ga and 0.8 Å for Al", "hse06_gap_eV": 4.39, "r2scan_rvv10_gap_without_spin_orbit_coupling_eV": 3.55, "spin_orbit_coupling_included": true, "bare_ionisation_energy_eV": 6.84, "bare_electron_affinity_eV": 2.45}, "film": {"formula": "TiC", "space_group": "Fm-3m", "lattice_lengths_A": [4.326, 4.326, 4.326], "face": "(100)", "cells_in_the_ending": 1, "outer_planes_before_relaxing": "TiC, TiC at 2.2 Å", "on_the_relaxed_bare_face": "each element's outermost atom lies at a depth of 0.0 Å for C and 0.1 Å for Ti", "note": "The lattice lengths are the unstrained crystal's, and the bare levels the strained film's.", "bare_work_function_eV": 4.58}, "fit": "5 cells of TiC(100) on 3 of AlGaN₂(010), with [011] along [100], in 47.9 Å² and 156 atoms; the film is strained by +2.7% and −0.2% in the plane and −0.4% along its normal", "values": {"electron_barrier_eV": 1.96, "hole_barrier_eV": 2.43, "work_of_separation_J_per_m2": 1.45, "shortest_distance_across_A": 1.57, "interface_dipole_eV": 0.17}, "standard_errors": {}, "definitions": {"electron_barrier_eV": "The substrate's conduction edge less the Fermi level.", "hole_barrier_eV": "The Fermi level less the substrate's valence edge.", "work_of_separation_J_per_m2": "The energy to part the interface into two relaxed slabs, with the film still strained.", "shortest_distance_across_A": "The shortest distance between an atom of the substrate and one of the film.", "interface_dipole_eV": "How far joining raises the film's levels against the substrate's, from where a common vacuum level puts them."}, "search": ["the learned potential PET-MAD, with D3's dispersion, relaxed 32 placings, and has a work of separation of 1.88 J/m² for this one", "AlGaN₂ ends, before relaxing and in one cell of its face, in GaN, AlN at 0.9 Å, AlN at 2.7 Å", "TiC ends, before relaxing and in one cell of its face, in TiC, TiC at 2.2 Å", "AlGaN₂'s indices are on its ordered cell's axes, and its (010) is the (10-10) face of its parent wurtzite"], "other_endings": [], "bonding": "shortest distance across 1.57 Å (C–N, the film's atom first); contacts within 1.17 times their covalent radii and 0.7 Å of both atoms' shortest: C–N 2.1 per nm² at 1.57 Å, C–Ga 6.3 per nm² at 2.07–2.22 Å, Ti–N 4.2 per nm² at 2.32–2.40 Å, Ti–Ga 4.2 per nm² at 2.65–2.71 Å, Ti–Al 2.1 per nm² at 3.22 Å", "structure": {"cell_A": [[3.141, 0.0, 0.0], [0.0, 15.263, 0.0], [0.0, 0.0, 46.08]], "symbols": "Ga N Al N N Al N Ga Ga N Al N N Al N Ga Ga N Al N N Al N Ga Ga N Al N N Al N Ga Ga N Al N N Al N Ga Ga N Al N N Al N Ga Ga N Al N N Al N Ga Ga N Al N N Al N Ga Ga N Al N N Al N Ga Ga N Al N N Al N Ga Ga N Al N N Al N Ga Ga N Al N N Al N Ga Ti C Ti C Ti C Ti C Ti C Ti C Ti C Ti C Ti C Ti C Ti C Ti C Ti C Ti C Ti C Ti C Ti C Ti C Ti C Ti C Ti C Ti C Ti C Ti C Ti C Ti C Ti C Ti C Ti C Ti C", "substrate_atoms": 96, "positions_from_the_learned_potential_A": [[3.14, 0.17, 6.95], [0.0, 1.96, 6.74], [1.57, 2.53, 7.5], [1.57, 4.42, 7.6], [1.57, 1.89, 9.34], [1.57, 0.01, 9.42], [3.14, 4.5, 10.25], [3.14, 2.53, 10.27], [0.0, 0.0, 12.11], [0.0, 1.96, 12.14], [1.57, 2.54, 13.01], [1.57, 4.43, 13.04], [1.57, 1.89, 14.77], [1.57, 0.0, 14.81], [0.0, 4.51, 15.68], [0.0, 2.55, 15.71], [0.0, 0.0, 17.54], [0.0, 1.96, 17.57], [1.57, 2.54, 18.44], [1.57, 4.43, 18.48], [1.57, 1.89, 20.21], [1.57, 0.0, 20.25], [0.0, 4.51, 21.12], [0.0, 2.55, 21.15], [3.1, 15.24, 22.98], [0.01, 1.94, 23.02], [1.59, 2.54, 23.87], [1.54, 4.42, 23.8], [1.64, 1.98, 25.72], [1.42, 0.05, 25.71], [3.05, 4.73, 26.35], [0.13, 2.83, 26.56], [3.14, 5.26, 6.95], [0.0, 7.05, 6.74], [1.57, 7.62, 7.5], [1.57, 9.51, 7.6], [1.57, 6.98, 9.34], [1.57, 5.1, 9.42], [3.14, 9.59, 10.25], [3.14, 7.62, 10.27], [0.0, 5.09, 12.11], [0.0, 7.05, 12.14], [1.57, 7.63, 13.01], [1.57, 9.52, 13.04], [1.57, 6.98, 14.77], [1.57, 5.09, 14.81], [0.0, 9.6, 15.68], [0.0, 7.63, 15.71], [0.0, 5.09, 17.54], [0.0, 7.05, 17.57], [1.57, 7.63, 18.44], [1.57, 9.52, 18.48], [1.57, 6.98, 20.21], [1.57, 5.09, 20.25], [0.0, 9.6, 21.12], [0.0, 7.63, 21.15], [3.12, 5.1, 22.92], [0.03, 7.06, 22.98], [1.6, 7.67, 23.8], [1.59, 9.53, 23.98], [1.65, 7.02, 25.52], [1.51, 5.14, 25.48], [0.04, 9.41, 26.84], [0.11, 7.28, 26.55], [3.14, 10.35, 6.95], [0.0, 12.14, 6.74], [1.57, 12.71, 7.5], [1.57, 14.6, 7.6], [1.57, 12.07, 9.34], [1.57, 10.19, 9.42], [3.14, 14.67, 10.25], [3.14, 12.71, 10.27], [0.0, 10.18, 12.11], [0.0, 12.14, 12.14], [1.57, 12.72, 13.01], [1.57, 14.61, 13.04], [1.57, 12.06, 14.77], [1.57, 10.18, 14.81], [0.0, 14.68, 15.68], [0.0, 12.72, 15.71], [0.0, 10.18, 17.54], [0.0, 12.14, 17.57], [1.57, 12.72, 18.44], [1.57, 14.61, 18.48], [1.57, 12.06, 20.21], [1.57, 10.18, 20.25], [0.0, 14.68, 21.12], [0.0, 12.72, 21.15], [0.02, 10.2, 22.99], [0.02, 12.14, 23.03], [1.6, 12.72, 23.91], [1.51, 14.62, 23.93], [1.65, 11.92, 25.7], [1.6, 10.04, 25.8], [2.96, 14.6, 26.46], [0.1, 12.73, 26.53], [0.56, 9.72, 39.25], [2.13, 11.24, 39.34], [2.13, 11.25, 37.17], [0.56, 9.72, 37.19], [0.56, 9.72, 35.04], [2.13, 11.24, 35.05], [2.12, 11.25, 32.89], [0.55, 9.72, 32.85], [0.52, 9.73, 30.78], [2.1, 11.23, 30.69], [2.1, 11.32, 28.7], [0.51, 9.76, 28.28], [0.56, 6.67, 39.25], [2.13, 8.19, 39.34], [2.13, 8.19, 37.17], [0.56, 6.67, 37.19], [0.56, 6.67, 35.04], [2.13, 8.19, 35.05], [2.12, 8.19, 32.89], [0.56, 6.67, 32.86], [0.55, 6.64, 30.71], [2.11, 8.22, 30.7], [2.11, 8.22, 28.72], [0.53, 6.74, 28.49], [0.56, 3.61, 39.25], [2.13, 5.14, 39.34], [2.13, 5.14, 37.17], [0.56, 3.61, 37.19], [0.56, 3.62, 35.04], [2.13, 5.14, 35.05], [2.14, 5.16, 32.88], [0.57, 3.63, 32.9], [0.57, 3.63, 30.78], [2.15, 5.14, 30.66], [2.23, 5.05, 28.51], [0.59, 3.5, 28.61], [0.56, 0.56, 39.25], [2.13, 2.09, 39.34], [2.13, 2.09, 37.17], [0.56, 0.56, 37.19], [0.56, 0.56, 35.04], [2.13, 2.09, 35.05], [2.14, 2.1, 32.92], [0.57, 0.56, 32.92], [0.59, 0.53, 30.83], [2.14, 2.09, 30.83], [2.12, 2.04, 28.85], [0.63, 0.6, 28.72], [0.56, 12.77, 39.25], [2.13, 14.3, 39.34], [2.13, 14.3, 37.17], [0.56, 12.77, 37.19], [0.56, 12.77, 35.04], [2.13, 14.3, 35.05], [2.14, 14.29, 32.91], [0.56, 12.76, 32.88], [0.55, 12.82, 30.74], [2.15, 14.29, 30.75], [2.24, 14.42, 28.56], [0.54, 12.76, 28.56]], "relaxed_positions_A": [[3.14, 0.17, 6.95], [0.0, 1.96, 6.74], [1.57, 2.53, 7.5], [1.57, 4.42, 7.6], [1.57, 1.89, 9.34], [1.57, 0.01, 9.42], [3.14, 4.5, 10.25], [3.14, 2.53, 10.27], [0.0, 0.0, 12.11], [0.0, 1.96, 12.14], [1.57, 2.54, 13.01], [1.57, 4.43, 13.04], [1.57, 1.89, 14.77], [1.57, 0.0, 14.81], [0.0, 4.51, 15.68], [0.0, 2.55, 15.71], [0.0, 0.0, 17.54], [0.0, 1.96, 17.57], [1.57, 2.54, 18.44], [1.57, 4.43, 18.48], [1.57, 1.89, 20.21], [1.57, 0.0, 20.25], [0.0, 4.51, 21.12], [0.0, 2.55, 21.15], [3.1, 15.25, 22.99], [0.01, 1.95, 23.01], [1.59, 2.54, 23.88], [1.54, 4.42, 23.79], [1.64, 1.97, 25.71], [1.42, 0.05, 25.73], [3.03, 4.7, 26.33], [0.13, 2.82, 26.56], [3.14, 5.26, 6.95], [0.0, 7.05, 6.74], [1.57, 7.62, 7.5], [1.57, 9.51, 7.6], [1.57, 6.98, 9.34], [1.57, 5.1, 9.42], [3.14, 9.59, 10.25], [3.14, 7.62, 10.27], [0.0, 5.09, 12.11], [0.0, 7.05, 12.14], [1.57, 7.63, 13.01], [1.57, 9.52, 13.04], [1.57, 6.98, 14.77], [1.57, 5.09, 14.81], [0.0, 9.6, 15.68], [0.0, 7.63, 15.71], [0.0, 5.09, 17.54], [0.0, 7.05, 17.57], [1.57, 7.63, 18.44], [1.57, 9.52, 18.48], [1.57, 6.98, 20.21], [1.57, 5.09, 20.25], [0.0, 9.6, 21.12], [0.0, 7.63, 21.15], [3.11, 5.1, 22.93], [0.03, 7.06, 22.97], [1.6, 7.66, 23.82], [1.6, 9.53, 23.98], [1.66, 7.0, 25.53], [1.49, 5.13, 25.5], [0.05, 9.42, 26.83], [0.12, 7.29, 26.57], [3.14, 10.35, 6.95], [0.0, 12.14, 6.74], [1.57, 12.71, 7.5], [1.57, 14.6, 7.6], [1.57, 12.07, 9.34], [1.57, 10.19, 9.42], [3.14, 14.67, 10.25], [3.14, 12.71, 10.27], [0.0, 10.18, 12.11], [0.0, 12.14, 12.14], [1.57, 12.72, 13.01], [1.57, 14.61, 13.04], [1.57, 12.06, 14.77], [1.57, 10.18, 14.81], [0.0, 14.68, 15.68], [0.0, 12.72, 15.71], [0.0, 10.18, 17.54], [0.0, 12.14, 17.57], [1.57, 12.72, 18.44], [1.57, 14.61, 18.48], [1.57, 12.06, 20.21], [1.57, 10.18, 20.25], [0.0, 14.68, 21.12], [0.0, 12.72, 21.15], [0.02, 10.2, 23.01], [0.03, 12.14, 23.03], [1.6, 12.72, 23.93], [1.51, 14.61, 23.92], [1.66, 11.93, 25.7], [1.61, 10.05, 25.81], [2.96, 14.61, 26.44], [0.12, 12.75, 26.55], [0.55, 9.72, 39.3], [2.12, 11.24, 39.4], [2.12, 11.24, 37.22], [0.55, 9.71, 37.24], [0.55, 9.72, 35.09], [2.12, 11.24, 35.1], [2.11, 11.26, 32.96], [0.54, 9.71, 32.91], [0.51, 9.73, 30.86], [2.1, 11.23, 30.74], [2.07, 11.31, 28.74], [0.5, 9.76, 28.29], [0.55, 6.66, 39.3], [2.12, 8.19, 39.4], [2.12, 8.19, 37.22], [0.55, 6.66, 37.24], [0.55, 6.66, 35.09], [2.12, 8.19, 35.1], [2.12, 8.17, 32.95], [0.55, 6.67, 32.9], [0.55, 6.64, 30.77], [2.11, 8.21, 30.75], [2.1, 8.22, 28.76], [0.55, 6.73, 28.51], [0.55, 3.61, 39.3], [2.12, 5.14, 39.4], [2.12, 5.14, 37.22], [0.55, 3.61, 37.24], [0.55, 3.61, 35.09], [2.12, 5.13, 35.1], [2.13, 5.14, 32.94], [0.56, 3.62, 32.94], [0.57, 3.61, 30.83], [2.15, 5.14, 30.7], [2.27, 5.07, 28.58], [0.59, 3.5, 28.63], [0.55, 0.56, 39.3], [2.12, 2.08, 39.4], [2.12, 2.09, 37.22], [0.55, 0.56, 37.24], [0.55, 0.56, 35.09], [2.12, 2.08, 35.1], [2.13, 2.09, 32.97], [0.56, 0.55, 32.96], [0.57, 0.54, 30.88], [2.14, 2.09, 30.86], [2.11, 2.03, 28.88], [0.62, 0.59, 28.75], [0.55, 12.77, 39.3], [2.12, 14.29, 39.4], [2.12, 14.3, 37.22], [0.55, 12.77, 37.24], [0.55, 12.77, 35.09], [2.12, 14.29, 35.1], [2.13, 14.29, 32.96], [0.55, 12.76, 32.93], [0.54, 12.8, 30.8], [2.15, 14.29, 30.79], [2.25, 14.4, 28.64], [0.54, 12.76, 28.58]], "largest_force_eV_per_A": 0.073}, "notes_on_the_results": {"known_limit": "Against measurements of liquid metals on crystals with a gap, this method's works of separation did worse than predicting no change. They are those of ideal, clean faces, and can be many times the measured ones, above all on diamond, SiC and nitrides. "}, "run_times": ["structure search with the learned potential PET-MAD and D3 (156 atoms): 251 s on 16 vCPUs (AMD EPYC).", "r²SCAN+rVV10 potentials and edges of a bulk crystal in our DFT code (8 atoms): 5 s on 16 vCPUs (AMD EPYC).", "HSE06 band edges of a bulk crystal in our DFT code (8 atoms): 7 s on 16 vCPUs (AMD EPYC).", "r²SCAN+rVV10 relaxation of a slab in our DFT code, 3 runs (60 to 156 atoms): 34 to 486 s each on 16 vCPUs (AMD EPYC, Intel Xeon).", "r²SCAN+rVV10 single point of a slab in our DFT code, 3 runs (60 to 156 atoms): 22 to 396 s each on 16 vCPUs (Intel Xeon)."]}